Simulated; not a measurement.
{"formula": "La4MgSi3O13", "space_group": "P6_3", "property": "phonon spectrum", "method": {"name": "harmonic phonons by finite displacements in r²SCAN", "program": "The DFT code for the forces and phonopy 4.13 for the interpolation, with our own scripts for the force constants and sums", "known_error": "In our tests of r²SCAN on insulators without moments, the highest optical frequency at Γ, without any longitudinal shift, was typically 1.3% from the measured one (91 crystals) and the entropy at 298 K 1.2% (62), with nine in ten within about 6 and 4%, but one soft polar mode was 30% too low."}, "notes": ["The force constants are from frozen waves at 4 distinct wavevectors, on a superlattice that is at least 13 Å across.", "The LO–TO splitting is from Born charges and ε∞ found by perturbation theory with r²SCAN.", "The sums over the modes are given whether or not the crystal survives to each temperature, and leave out anharmonicity and thermal expansion.", "An instability between the calculated wavevectors could be missed, as could a weak one to a uniform strain.", "The Debye temperature is that of a Debye spectrum with the same mean frequency, and can lie far from the usual one, which rests on the sound waves.", "The dispersion's lines are in the reciprocal axes of the conventional cell, and run from Γ up to the wave that doubles the primitive cell. A point with * is interpolated, which is least sure for the lowest branches, and can make a real mode imaginary. At ζ = 0 the longitudinal modes have their shift for that direction. Only the lowest and the highest modes are listed, and … stands for the rest.", "The remaining notes are on the crystal's structure and ground state.", "The gap in r²SCAN is typically 20 to 30% too narrow, by our tests."], "values": {"has_imaginary_modes": false, "highest_frequency_cm-1": 1025, "optical_frequencies_at_gamma_cm-1": [73, 73, 84, 84, 98, 102, 102, 107, 107, 108, 111, 111, 115, 118, 126, 132, 136, 136, 147, 148, 148, 148, 148, 167, 167, 167, 176, 176, 176, 187, 193, 195, 195, 203, 203, 206, 215, 215, 219, 219, 219, 224, 228, 228, 238, 245, 245, 245, 250, 250, 255, 255, 263, 265, 267, 267, 282, 282, 284, 284, 290, 295, 295, 309, 324, 370, 370, 370, 370, 382, 388, 388, 392, 392, 399, 419, 419, 438, 439, 439, 446, 476, 476, 480, 510, 510, 513, 515, 515, 516, 516, 527, 531, 539, 539, 548, 565, 565, 565, 850, 850, 853, 853, 856, 856, 864, 868, 868, 871, 871, 887, 915, 915, 925, 925, 925, 939, 939, 942, 962, 962, 973, 1025], "frequencies_at_zone_boundary_cm-1": {"M": [52, 54, 61, 63, 72, 80, 83, 86, 94, 99, 105, 108, 114, 115, 119, 122, 124, 125, 127, 130, 132, 136, 137, 139, 143, 152, 161, 163, 163, 176, 179, 187, 189, 195, 195, 198, 199, 200, 208, 208, 216, 217, 218, 224, 231, 234, 235, 237, 244, 248, 251, 255, 257, 260, 269, 271, 275, 276, 279, 281, 287, 288, 290, 290, 296, 300, 314, 320, 353, 369, 370, 378, 381, 384, 384, 387, 400, 406, 419, 427, 429, 456, 460, 462, 476, 477, 484, 507, 508, 512, 513, 513, 521, 524, 526, 528, 532, 555, 559, 565, 571, 573, 848, 849, 850, 855, 857, 857, 864, 866, 866, 875, 880, 880, 912, 914, 921, 925, 937, 938, 942, 953, 966, 992, 1001, 1019], "A": [57, 57, 60, 60, 90, 90, 106, 106, 111, 111, 111, 111, 115, 115, 123, 123, 132, 132, 133, 133, 150, 150, 152, 152, 157, 157, 164, 164, 165, 165, 178, 178, 186, 186, 191, 191, 202, 202, 204, 204, 216, 216, 221, 221, 223, 223, 235, 235, 246, 246, 249, 249, 257, 257, 257, 257, 260, 260, 282, 282, 284, 284, 295, 295, 295, 295, 316, 316, 368, 368, 381, 381, 388, 388, 399, 399, 407, 407, 418, 418, 431, 431, 434, 434, 488, 488, 498, 498, 514, 514, 516, 516, 522, 522, 529, 529, 543, 543, 548, 548, 565, 565, 850, 850, 851, 851, 854, 854, 879, 879, 884, 884, 915, 915, 916, 916, 917, 917, 939, 939, 950, 950, 951, 951, 997, 997], "L": [69, 69, 80, 80, 88, 88, 99, 99, 102, 102, 108, 108, 111, 111, 122, 122, 130, 130, 133, 133, 142, 142, 147, 147, 158, 158, 165, 165, 169, 169, 178, 178, 187, 187, 194, 194, 200, 200, 210, 210, 213, 213, 219, 219, 227, 227, 234, 234, 246, 246, 250, 250, 254, 254, 263, 263, 264, 264, 284, 284, 290, 290, 294, 294, 302, 302, 309, 309, 366, 366, 372, 372, 386, 386, 393, 393, 405, 405, 413, 413, 430, 430, 457, 457, 492, 492, 494, 494, 510, 510, 519, 519, 523, 523, 531, 531, 544, 544, 548, 548, 562, 562, 848, 848, 853, 853, 855, 855, 883, 883, 888, 888, 894, 894, 908, 908, 922, 922, 934, 934, 956, 956, 970, 970, 992, 992]}, "dispersion_cm-1": {"(ζ, 0, 0)": {"ζ = 0": [0, 0, 0, 73, 73, 84, 86, 98, 102, 102, 107, 108, 111, 111, 111, 115, 118, 126, 132, 136, 136, "…", 953, 962, 973, 1006, 1025], "ζ = 1/4*": [28, 32, 59, 70, 73, 79, 81, 91, 95, 100, 106, 107, 114, 115, 115, "…", 948, 967, 980, 1005, 1022], "ζ = 1/2": [52, 54, 61, 63, 72, 80, 83, 86, 94, 99, 105, 108, 114, 115, 119, "…", 953, 966, 992, 1001, 1019]}, "(ζ, ζ, 0)": {"ζ = 0": [0, 0, 0, 73, 73, 84, 86, 98, 102, 102, 107, 108, 111, 111, 111, 115, 118, 126, 132, 136, 136, "…", 953, 962, 973, 1006, 1025], "ζ = 1/3*": [57, 57, 58, 67, 67, 71, 82, 82, 100, 108, 108, 111, 113, 113, 117, 123, 123, 124, 128, 128, 133, 133, 135, "…", 935, 940, 960, 960, 994, 1009, 1009], "ζ = 1/2": [52, 54, 61, 63, 72, 80, 83, 86, 94, 99, 105, 108, 114, 115, 119, "…", 953, 966, 992, 1001, 1019]}, "(0, 0, ζ)": {"ζ = 0": [0, 0, 0, 73, 73, 84, 84, 99, 102, 102, 107, 107, 108, 111, 111, 115, 118, 126, 136, 136, 138, 147, 148, 148, "…", 939, 954, 962, 962, 974, 1025], "ζ = 1/4*": [31, 35, 68, 72, 77, 87, 94, 100, 101, 104, 109, 111, 112, 114, 118, "…", 949, 958, 959, 980, 1017], "ζ = 1/2": [57, 57, 60, 60, 90, 90, 106, 106, 111, 111, 111, 111, 115, 115, 123, 123, 132, 132, 133, 133, 150, 150, 152, 152, 157, 157, 164, 164, 165, 165, "…", 917, 917, 939, 939, 950, 950, 951, 951, 997, 997]}}, "density_of_states": {"bin_width_cm-1": 100, "percent_of_modes": [7, 22, 23, 9, 9, 12, 0, 0, 9, 9, 1]}, "mean_frequency_cm-1": 401, "mean_frequency_by_element_cm-1": {"La": 138, "Mg": 244, "Si": 593, "O": 449}, "debye_temperature_of_the_mean_frequency_K": 769, "widest_gap_cm-1": 274, "branch_groups": [{"branches": 102, "range_cm-1": [0, 573], "kinetic_energy_percent": {"O": 61, "La": 23, "Si": 10}}, {"branches": 24, "range_cm-1": [847, 1025], "kinetic_energy_percent": {"O": 67, "Si": 32}}], "zero_point_energy_meV_per_atom": 74.5, "vibrational_free_energy_meV_per_atom": {"50 K": 74, "100 K": 73, "200 K": 63, "298 K": 47, "600 K": -38, "1000 K": -205}, "vibrational_entropy_J_per_K_mol_atoms": {"50 K": 1.3, "100 K": 5.0, "200 K": 12.9, "298 K": 19.4, "600 K": 33.8, "1000 K": 45.7}, "isochoric_heat_capacity_J_per_K_mol_atoms": {"50 K": 3.0, "100 K": 8.1, "200 K": 14.6, "298 K": 18.1, "600 K": 22.5, "1000 K": 24.0}, "isochoric_specific_heat_at_298_K_J_per_g_K": 0.436, "mean_on_site_force_constant_N_per_m": {"La": 200, "Mg": 95, "Si": 746, "O": 255}, "rms_displacement_along_one_axis_at_298_K_Å": {"La": 0.071, "Mg": 0.089, "Si": 0.067, "O": 0.092}, "rms_displacement_along_one_axis_at_0_K_Å": {"La": 0.033, "Mg": 0.056, "Si": 0.041, "O": 0.059}, "rms_displacement_by_axis_at_298_K_Å": {"La": {"c": 0.068, "perpendicular to c": 0.073}, "Mg": {"c": 0.08, "perpendicular to c": 0.093}, "Si": {"c": 0.07, "perpendicular to c": 0.066}, "O": {"c": 0.092, "perpendicular to c": 0.092}}}, "structure": {"cell": {"a": 9.561, "c": 6.989}, "sites": [["La", "2b", "1/3", "2/3", 0], ["La", "6c", 0.015, 0.244, 0.2535], ["Mg", "2b", "1/3", "2/3", 0.4952], ["Si", "6c", 0.0284, 0.4059, 0.7567], ["O", "2a", 0, 0, 0.3274], ["O", "6c", 0.0488, 0.2926, 0.5963], ["O", "6c", 0.1117, 0.38, 0.948], ["O", "6c", 0.1349, 0.5971, 0.707], ["O", "6c", 0.1631, 0.6615, 0.2866]], "relaxed_in": "r²SCAN", "starting_structure": "a guess, made by putting other elements into another crystal's structure, and relaxing or resizing it with learned potentials"}, "ground_state": {"method": "r²SCAN", "program": "dft", "energy_above_hull_meV_per_atom": 0, "magnetic_order": "none"}, "notes_on_the_results": {"notes": ["The optical frequencies at Γ are without the shift of the longitudinal modes, which takes none above the highest.", "The zone's boundary is listed only where a wave doubles the cell. The softest mode there has 65% of its kinetic energy on La and 23% on O, and moves the atoms mostly along c."]}, "run_times": {"this_property": ["r²SCAN single point, 190 runs: from 20 s (42 atoms, 48 k-points) to 3.1 min (84 atoms, 24 k-points) on 16 vCPUs, summing to 3.2 h.", "r²SCAN DFPT permittivity and Born charges with their ground state (42 atoms, 36 k-points, further k-points of its own for the field's response): 25 s on 16 vCPUs (AMD EPYC).", "phonopy, phonon spectrum and thermal properties from given force constants (42 atoms): 35 s on 4 vCPUs (Intel Xeon).", "phonopy, phonon density of states from given force constants (42 atoms): 12 s on 4 vCPUs (Intel Xeon).", "phonopy, phonon dispersion from given force constants (42 atoms): 3 s on 4 vCPUs (Intel Xeon).", "Together these used 51 vCPU-hours."]}}